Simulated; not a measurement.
{"formula": "La3IrIn3Si2", "space_group": "P-62m", "property": "Bader charges", "method": {"name": "r²SCAN, with Bader's analysis of the density", "program": "our DFT code", "known_error": "In our tests on over 100 crystals, our DFT code's and VASP's mean charges of an element differed by 0.01 e in the median, and by about 0.3 e at most, in perchlorates, where our DFT code's match a calculation with all the electrons."}, "notes": ["A Bader charge is not an oxidation state: in a salt it's usually smaller, and in an alloy it also counts how the atoms share the space.", "Our own script averages the atoms' charges, and gives any maximum of the density on a bond between two like atoms of a non-metal or metalloid to those atoms.", "Electrons between the atoms, as in an electride, count as an atom's unless the density has a maximum there.", "The values leave out spin–orbit coupling."], "values": {"mean_charges_e": {"La": 1.4, "Ir": -1.61, "In": 0.07, "Si": -1.4}, "mean_basin_volumes_Å3": {"La": 23.0, "Ir": 26.4, "In": 22.3, "Si": 27.7}}, "structure": {"cell": {"a": 7.477, "c": 4.499}, "sites": [["La", "3f", 0.4058, 0, 0], ["Ir", "1a", 0, 0, 0], ["In", "3g", 0.7618, 0, 0.5], ["Si", "2d", "1/3", "2/3", 0.5]], "relaxed_in": "r²SCAN", "starting_structure": "a guess, made by putting other elements into a known structure and scaling its cell"}, "ground_state": {"method": "r²SCAN", "program": "our DFT code", "energy_above_hull_meV_per_atom": 93, "magnetic_order": "none"}, "run_times": {"this_property": ["Our DFT code, r²SCAN single point with Bader charges (9 atoms, 539 k-points): 38 s on 4 vCPUs (AMD EPYC)."]}}